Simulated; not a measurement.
{"material": "Fm-3m Ir(100) on F-43m AlSb(100)", "family": "metals on semiconductors and insulators", "design": {"substrate": "AlSb", "film": "Ir", "fit": 1}, "method": "One abrupt interface between two stoichiometric slabs in vacuum, at 0 K, with the film strained to the substrate. Indices are on the axes of each space group's standard setting. Each crystal was relaxed beforehand in r²SCAN+rVV10 in VASP. The learned potential PET-MAD ranked its faces and endings, and with D3 chose the arrangement, and but for magnetic metals and some other magnets set the film's thinning and inner displacements and each slab's far face, which DFT holds as they are. r²SCAN+rVV10 in our DFT code (PAW, 480 eV, dipole correction) relaxed up to 6 Å on each side of the interface, and the same atoms of each slab alone, for up to three pairs of endings. The values are those of the pair with the highest work of separation less the cost of its two cuts, which is the potential's less what the bare slabs gain in DFT. Band edges are those of the unstrained bulk crystals in HSE06, plus any spin–orbit shift from r²SCAN in VASP, lined up by the atoms' potentials in each slab's middle, and followed to the interface along any field there.", "check_against_measurements": {"summary": "The barriers were compared with published measurements on 249 pairs, whatever face was measured and with a pair's two barriers related by its measured gap, and were 0.45 eV off for electrons and 0.53 for holes (root mean square), with the largest misses on wide gaps. Their differences between two substrates under one metal beat predicting none, though for electrons only narrowly without the gaps of over 5 eV, but those between two metals on one substrate didn't: they were 0.44 eV off against 0.38, though 70% of those measured at 0.2 eV or more had the right sign. The works were compared with those of 62 pairs, mostly from liquid drops on ceramics or glass and then raised by 28% (the median by which the solid metals' calculated surface energies exceed their liquids' measured surface tensions), and were 0.76 J/m² too high on average, most of all on nitrides, SiC and diamond, and their differences were worse than predicting none (1.04 against 0.54 J/m²). The dipole is unchecked. Where two metals' barriers were calculated to differ by 0.65 eV or more, the measured difference was typically a third of that, so a ranking of metals is the calculation's, and may not hold in real contacts. The 25 electron barriers that were calculated at 0.6 eV or less, with 1.5 eV or more for holes, were 0.5 eV too low on average. About a fifth of the library was added after this comparison: most of its magnets, ordered alloys and semimetals, every crystal of over 24 atoms, and those with Pr, Nd or a noble gas. Eleven electron barriers with those metals, seven of them Cr's, were then 0.77 eV off, or 0.43 without Cr on BN, which was 2.2 eV too low. Three more were stopped unfinished.", "properties": {"electron barrier": {"bar": "missed, with an error in a change of substrate of 0.63 eV, against a bar of 0.40 and 1.31 for predicting no change", "least_change_taken_as_resolved": "0.65 eV"}, "hole barrier": {"bar": "missed, with an error in a change of substrate of 0.80 eV, against a bar of 0.40 and 1.71 for predicting no change", "least_change_taken_as_resolved": "0.8 eV"}}, "failed": {"a barrier's change between two metals on one substrate": "an error of 0.44 eV, against a bar of 0.40 and 0.38 for predicting no change", "work of separation": "an error in a change of 1.04 J/m², against a bar of 0.45 and 0.54 for predicting no change"}}, "known_limit": "Against measurements of liquid metals on crystals with a gap, this method's works of separation did worse than predicting no change. They are those of ideal, clean faces, and can be many times the measured ones, above all on diamond, SiC and nitrides. Our DFT code often warns that a k-mesh, which is shifted off Γ, lacks the crystal's symmetry. For 107 bulk crystals with that warning, the HSE06 gaps were within 0.1 eV of VASP's. Its effect on the slabs is untested.", "warnings": ["Nothing tests how far the two crystals would react in time, or whether this interface could be grown. Other faces, endings or oxygen contents can give very different values."], "caution": "Some of these results are doubtful; see the notes after them.", "substrate": {"formula": "AlSb", "space_group": "F-43m", "lattice_lengths_A": [6.165, 6.165, 6.165], "face": "(100)", "cells_in_the_ending": 2, "outer_planes_before_relaxing": "Sb, Al₂ at 1.5 Å", "on_the_relaxed_bare_face": "each element's outermost atom lies at a depth of 0.0 Å for Sb and 2.0 Å for Al", "hse06_gap_eV": 1.55, "r2scan_rvv10_gap_without_spin_orbit_coupling_eV": 1.45, "spin_orbit_coupling_included": true, "bare_ionisation_energy_eV": 5.66, "bare_electron_affinity_eV": 4.1}, "film": {"formula": "Ir", "space_group": "Fm-3m", "lattice_lengths_A": [3.833, 3.833, 3.833], "face": "(100)", "cells_in_the_ending": 1, "outer_planes_before_relaxing": "Ir, Ir at 1.9 Å", "note": "The lattice lengths are the unstrained crystal's, and the bare levels the strained film's.", "bare_work_function_eV": 5.72}, "fit": "5 cells of Ir(100) on 2 of AlSb(100), with [031] along [001], in 38.0 Å² and 67 atoms; the film is strained by +1.7% and +1.7% in the plane and −1.2% along its normal", "values": {"electron_barrier_eV": 1.36, "hole_barrier_eV": 0.19, "work_of_separation_J_per_m2": 4.16, "shortest_distance_across_A": 2.45, "interface_dipole_eV": 0.26}, "standard_errors": {"electron_barrier_eV": 0.05, "hole_barrier_eV": 0.05, "interface_dipole_eV": 0.05}, "definitions": {"electron_barrier_eV": "The substrate's conduction edge less the Fermi level.", "hole_barrier_eV": "The Fermi level less the substrate's valence edge.", "work_of_separation_J_per_m2": "The energy to part the interface into two relaxed slabs, with the film still strained.", "shortest_distance_across_A": "The shortest distance between an atom of the substrate and one of the film.", "interface_dipole_eV": "How far joining raises the film's levels against the substrate's, from where a common vacuum level puts them.", "standard_errors": "Rough allowances for tied endings, a field in a slab, charge in r²SCAN's bands or a semimetal's gap on the k-mesh. They aren't statistical, and leave out the method's own error."}, "search": ["the learned potential PET-MAD, with D3's dispersion, relaxed 32 placings of 2 pairs of endings, and has a work of separation of 3.77 J/m² for this one", "AlSb(100) is made neutral by a partly filled outer plane, and ends, before relaxing and in 2 cells of its face, in Sb, Al₂ at 1.5 Å"], "other_endings": ["in the same DFT with AlSb ending in Al, Sb₂ at 1.5 Å, which ranks 0.36 J/m² behind: electron barrier 1.01 eV, hole barrier 0.55 eV, dipole +1.08 eV and work of separation 3.48 J/m², with a bare ionisation energy of 5.20 eV for AlSb and Ir–Al nearest across (its joined cell's furthest atom, of Al, moved 1.46 Å; less sure, for states deep in a bare slab's gap, a rearranged joined cell and a rearranged bare slab)"], "bonding": "shortest distance across 2.45 Å (Ir–Al, the film's atom first); contacts within 1.17 times their covalent radii and 0.7 Å of both atoms' shortest: Ir–Al 15.8 per nm² at 2.45–2.62 Å, Ir–Sb 10.5 per nm² at 2.68–2.74 Å", "structure": {"cell_A": [[4.359, 4.359, 0.0], [-4.359, 4.359, 0.0], [0.0, 0.0, 50.4]], "symbols": "Sb Al Al Sb Sb Al Al Sb Sb Al Al Sb Sb Al Al Sb Sb Al Al Sb Sb Al Al Sb Sb Al Al Sb Sb Al Al Sb Ir Ir Ir Ir Ir Ir Ir Ir Ir Ir Ir Ir Ir Ir Ir Ir Ir Ir Ir Ir Ir Ir Ir Ir Ir Ir Ir Ir Ir Ir Ir Ir Ir Ir Ir", "substrate_atoms": 32, "positions_from_the_learned_potential_A": [[2.08, 4.36, 6.81], [2.19, 2.81, 8.83], [2.2, 5.92, 8.82], [0.01, 2.18, 10.22], [0.02, 6.56, 10.22], [-4.34, 4.37, 11.78], [-0.02, 4.37, 11.77], [2.18, 4.36, 13.31], [-2.18, 4.36, 13.31], [-2.18, 6.54, 14.85], [-2.18, 2.18, 14.85], [0.0, 2.18, 16.39], [0.0, 6.54, 16.39], [0.0, 0.0, 17.93], [-0.0, 4.36, 17.93], [2.18, 4.36, 19.47], [-2.18, 4.36, 19.47], [-2.18, 6.54, 21.01], [-2.18, 2.18, 21.01], [0.0, 2.18, 22.55], [0.0, 6.54, 22.55], [0.0, 0.0, 24.1], [-0.0, 4.36, 24.1], [2.18, 4.36, 25.64], [-2.18, 4.36, 25.64], [-2.11, 6.52, 27.15], [2.14, 6.56, 27.19], [0.03, 2.1, 28.63], [-0.01, 6.45, 28.78], [3.84, 4.31, 30.26], [0.83, 3.63, 30.7], [-1.95, 4.53, 30.48], [-3.62, 3.64, 43.59], [1.61, 6.25, 41.8], [-3.63, 3.64, 39.89], [1.61, 6.26, 37.99], [-3.62, 3.64, 36.08], [1.61, 6.23, 34.18], [-3.64, 3.64, 32.38], [-1.01, 2.77, 43.59], [-0.14, 1.02, 41.8], [-1.01, 2.77, 39.89], [-0.14, 1.03, 37.99], [-1.01, 2.76, 36.09], [-0.14, 1.02, 34.2], [-1.01, 2.75, 32.33], [-0.13, 5.38, 43.59], [0.73, 3.64, 41.8], [-0.14, 5.38, 39.89], [0.73, 3.64, 37.99], [-0.14, 5.4, 36.09], [0.72, 3.66, 34.19], [-0.13, 5.4, 32.32], [2.48, 4.51, 43.59], [-1.01, 7.13, 41.8], [2.48, 4.51, 39.89], [-1.01, 7.13, 37.99], [2.47, 4.51, 36.09], [-1.04, 7.14, 34.19], [2.49, 4.52, 32.29], [1.61, 1.89, 43.59], [-1.88, 4.51, 41.8], [1.61, 1.9, 39.89], [-1.88, 4.51, 37.99], [1.6, 1.89, 36.08], [-1.85, 4.49, 34.2], [1.6, 1.89, 32.38]], "relaxed_positions_A": [[2.08, 4.36, 6.81], [2.19, 2.81, 8.83], [2.2, 5.92, 8.82], [0.01, 2.18, 10.22], [0.02, 6.56, 10.22], [-4.34, 4.37, 11.78], [-0.02, 4.37, 11.77], [2.18, 4.36, 13.31], [-2.18, 4.36, 13.31], [-2.18, 6.54, 14.85], [-2.18, 2.18, 14.85], [0.0, 2.18, 16.39], [0.0, 6.54, 16.39], [0.0, 0.0, 17.93], [0.0, 4.36, 17.93], [2.18, 4.36, 19.47], [-2.18, 4.36, 19.47], [-2.18, 6.54, 21.01], [-2.18, 2.18, 21.01], [0.0, 2.18, 22.55], [0.0, 6.54, 22.55], [0.0, 0.0, 24.1], [0.0, 4.36, 24.1], [2.18, 4.36, 25.64], [-2.18, 4.36, 25.64], [-2.11, 6.51, 27.14], [2.13, 6.57, 27.19], [0.03, 2.11, 28.62], [-0.02, 6.48, 28.79], [3.85, 4.35, 30.27], [0.84, 3.61, 30.72], [-1.95, 4.53, 30.5], [-3.62, 3.64, 43.6], [1.61, 6.25, 41.81], [-3.62, 3.64, 39.9], [1.61, 6.26, 38.0], [-3.62, 3.64, 36.1], [1.6, 6.25, 34.2], [-3.64, 3.65, 32.4], [-1.0, 2.76, 43.6], [-0.13, 1.02, 41.81], [-1.01, 2.77, 39.9], [-0.14, 1.03, 38.0], [-1.01, 2.76, 36.11], [-0.14, 1.03, 34.21], [-1.01, 2.77, 32.37], [-0.13, 5.38, 43.6], [0.74, 3.64, 41.81], [-0.14, 5.38, 39.9], [0.74, 3.64, 38.0], [-0.14, 5.39, 36.11], [0.73, 3.65, 34.21], [-0.12, 5.4, 32.35], [2.48, 4.51, 43.6], [-1.01, 7.13, 41.81], [2.48, 4.51, 39.9], [-1.01, 7.13, 38.0], [2.48, 4.51, 36.1], [-1.02, 7.13, 34.21], [2.5, 4.52, 32.32], [1.61, 1.89, 43.6], [-1.88, 4.51, 41.81], [1.61, 1.9, 39.9], [-1.88, 4.51, 38.0], [1.61, 1.9, 36.11], [-1.85, 4.51, 34.22], [1.61, 1.89, 32.39]], "largest_force_eV_per_A": 0.057}, "notes_on_the_results": {"warnings": ["The slab of AlSb carries a field, by which its levels are put 0.35 eV higher at the interface than in its middle. The values are less sure for that.", "Alone, the slab of AlSb has states deep in its gap, as a face that isn't fully reconstructed does. Its bare levels, the dipole and the work may therefore be far from a real surface's, and so may the line-up where the crystals hardly bond.", "The joined cell has rearranged, moving an atom of Sb in AlSb by 1.3 Å, and another search could end elsewhere."]}, "run_times": ["structure search with the learned potential PET-MAD and D3 (67 atoms): 111 s on 16 vCPUs (AMD EPYC).", "r²SCAN+rVV10 potentials and edges of a bulk crystal in our DFT code (2 atoms): 8 s on 16 vCPUs (AMD EPYC).", "HSE06 band edges of a bulk crystal in our DFT code (2 atoms): 15 s on 16 vCPUs (AMD EPYC).", "r²SCAN+rVV10 relaxation of a slab in our DFT code, 5 runs (32 to 67 atoms): 49 to 339 s each on 16 vCPUs (AMD EPYC, Intel Xeon).", "r²SCAN+rVV10 single point of a slab in our DFT code, 5 runs (32 to 67 atoms): 36 to 200 s each on 16 vCPUs (AMD EPYC)."]}